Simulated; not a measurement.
{"property": "local vibrational modes of a defect", "host": "4H-SiC", "formula": "SiC", "defect": "an interstitial H paired with an interstitial O", "symbol": "H_i–O_i", "charge": "+1", "space_group_of_the_host": "P6_3mc", "series": ["Local modes of an interstitial H paired with another defect, in 4H-SiC", "Local modes of H_i–O_i in 4H-SiC, by charge", "Local modes of H_i–O_i(+1) across hosts"], "method": "Every value is calculated by DFT, and not measured, in the plane-wave PAW program VASP 6.6.1, and is in the meta-GGA r²SCAN unless it's under another method's name. The cell has 96 sites, on the lattice of r²SCAN in our DFT code, with one mean-value k-point, a cutoff of 500 eV and the PAW files C_GW_new, H_GW, O_GW_new and Si. Its charge has a uniform background, and its forces no correction for that. Each run began with a rough one in PBEsol, from neutral atoms, whose mismatch in charge can set off a BRMIX warning there. The form and spin that it starts from were the lowest at this charge in HSE06, in a search of many sites, shapes and spins in our DFT code, on an earlier build, in which this charge is stable for some Fermi levels. That leaves out states whose carrier spreads into the host's bands. Such a search misses a lower form in about 4% of cases. r²SCAN relaxed that start, and moved each light atom (H#2 and O#1) by ±0.02 Å along three axes. The other force constants began as the perfect supercell's in r²SCAN, with guessed springs for new bonds. Those that a local mode needs were then calculated, by further moves along it, until at least 95% of it lay along calculated moves. That analysis is by our own code. To compare methods, the screened hybrid HSE06 and the GGAs PBEsol and RPBE were each set to relax the defect in that cell, and to move it there along the highest of those modes, up to three (only the highest of a degenerate set), allowing for a small change in their shape. All keep that one lattice. Each method's own would change its values. A stretch's anharmonic levels solve Schrödinger's equation on r²SCAN's curve along that mode alone. That leaves out its coupling to bends, rotation and the neighbours' own motion, which matters most for H between two atoms or in a strong hydrogen bond. There is no dispersion term, spin–orbit coupling, temperature or zero-point expansion of the lattice.", "lab_check": "For modes of H, r²SCAN passed a check against 43 measured lines, mostly stretches, in Si, Ge, III–V and II–VI compounds and oxides. Taking the anharmonic fundamental where one is given, it was 3.3% off on average and 12% at worst, and its changes between defects in one host were 15% off, with the right sign in all 61 that were over 3%. Ten of those stretches have only a harmonic value, which was 5% too high on average. With the same anharmonic shifts, HSE06 was about 4% off (mostly too high), PBEsol 6% (mostly too low) and RPBE 3%. For modes of heavier atoms, r²SCAN passed a check against 45 measured lines in semiconductors, with none in an oxide. It found no mode for one. Its harmonic values of the rest were 2.0% off on average and 9% at worst, and its changes between defects in one host were 8% off, with the right sign in 269 of the 270 that were over 3%. HSE06 was about 2% off, and PBEsol and RPBE 3 to 4% too low. Over both H and heavier atoms, 45 isotope shifts were 4.6% off. Most of the measured lines were read in abstracts, reviews and tables, and no mode in a gap of the host's bands was among them.", "known_error": "In 95 defects in oxides, nitrides and other crystals with wide gaps, a cell of about twice this size changed local modes by 0.5% on average and 2.6% at most, but for one that relaxed otherwise. A 2×2×2 k-mesh changed those of about 120 defects by 0.2% on average and 3% at most. Harder PAW files at 950 eV changed 115 defects' modes by 0.5% on average and 7% at most. Moving every atom changed three defects' by at most 0.2%. A mode near a band's edge can count as local in one cell and not in another, and one can be missed if it's weakly localised, above all in a gap, or if it lies mostly on a displaced neighbour. Under 1,000 cm⁻¹ HSE06's values, which come from its forces, are now and then rough. ", "definitions": "A local mode here lies outside the perfect crystal's phonon bands (over 1% above their top, or in a gap and 2.5% clear of them), and has at least 30% of its kinetic energy on the light atoms and their neighbours. The defect's other atoms may have modes of their own, which are given apart, and only where they were calculated and lie over 2% above the bands. The point group is that of the atoms within about 3 Å of the defect, to 0.05 Å. Modes that it makes degenerate are given as one, at their mean, since the cell's shape and its k-points can split them, and can lower the point group too. Wavenumbers are harmonic unless they're called anharmonic, and are for each element's commonest isotope. Whether a mode shows in infrared absorption or Raman scattering isn't calculated. A light atom's force constants and own wavenumbers are with every other atom held, along its three principal axes, and aren't lines of a spectrum. Its quartiles are those of the wavenumbers among which its kinetic energy along that axis is shared once all atoms move. Inside the host's bands these are rough, since they rest mostly on the perfect crystal's force constants, and are no sharp lines. A small v is a vacancy.", "structure_in_r²SCAN": {"shape": "One O lies 0.80 Å from a 4-fold site of C, with 1 C at 1.42 Å and 2 Si at 1.74 to 1.75 Å. One H lies between the sites, with 1 C at 1.09 Å. Those two atoms are 1.97 Å apart. Of the host's other atoms, these have drawn apart: Si–C from 1.88 to 2.70 Å.", "point_group": "Cs", "atoms_Å": {"O#1": "0.000 0.000 0.000", "H#2": "1.692 0.972 -0.244", "C#3": "1.107 0.638 0.612", "Si#4": "-1.194 -0.690 1.064", "Si#5": "0.429 0.249 -1.675", "Si#6": "2.317 -0.593 1.231", "Si#7": "0.645 2.301 1.229"}, "largest_force_left_eV/Å": 0.002}, "electrons_in_r²SCAN": {"net_spin_μB": 0, "least_gap_within_one_spin_at_the_k_point_eV": 3.03, "energies_of_other_net_spins_above_it_unrelaxed_eV": {"2 μB": 3.0}}, "top_of_the_host's_phonon_bands_in_r²SCAN": "956 cm⁻¹, from the force constants of a perfect cell of 160 sites. Those lack the long-range field of the longest longitudinal optical waves, which may lie higher, or in a gap. Without that field a gap among the optical bands can also close, and a mode in it then isn't listed.", "local_modes": [{"r²SCAN_wavenumber_cm⁻¹": 3038, "degeneracy": 1, "lies": "218% above the host's phonon bands", "motion": "It mainly stretches C#3–H#2.", "shares_of_its_kinetic_energy": {"H#2": 0.93, "C#3": 0.07}, "moves_for_a_longest_of_1": {"H#2": "0.55 0.32 -0.77", "C#3": "-0.04 -0.02 0.06"}, "changes_of_bonds_with_those_moves": {"H#2–C#3": 1.08}, "direction_of_H#2's_move": "40° from the c axis", "isotopes_in_r²SCAN": [{"change": "D in place of H at H#2", "wavenumber_cm⁻¹": 2224, "shift_cm⁻¹": -814.2, "ratio_of_H's_to_D's": 1.366}, {"change": "¹³C in place of ¹²C at C#3", "wavenumber_cm⁻¹": 3030, "shift_cm⁻¹": -8.0}], "anharmonic_in_r²SCAN": {"fundamental_cm⁻¹": 2906, "change_from_the_harmonic_%": -4.4, "first_overtone_cm⁻¹": 5679, "fundamental_with_D_cm⁻¹": 2153, "ratio_of_H's_to_D's": 1.35, "change_in_C#3–H#2_in_Å_and_energy_in_eV": ["-0.278 2.235", "-0.139 0.406", "0.000 0.000", "0.139 0.234", "0.278 0.728", "0.417 1.294"]}, "by_method_cm⁻¹": {"r²SCAN": 3038, "HSE06": 3047, "PBEsol": 2881, "RPBE": 2939}, "methods'_range_as_%_of_their_mean": 5.6}, {"r²SCAN_wavenumber_cm⁻¹": 1539, "degeneracy": 1, "lies": "61% above the host's phonon bands", "motion": "H#2 moves across its bond to C#3: a bend, or wag.", "shares_of_its_kinetic_energy": {"H#2": 0.92, "O#1": 0.05, "C#3": 0.03}, "moves_for_a_longest_of_1": {"O#1": "0.05 0.03 -0.02", "H#2": "-0.69 -0.40 -0.61", "C#3": "0.00 0.00 0.05"}, "direction_of_H#2's_move": "53° from the c axis", "isotopes_in_r²SCAN": [{"change": "D in place of H at H#2", "no_value": "It then mixes with other modes, or no longer counts as local."}, {"change": "¹⁸O in place of ¹⁶O at O#1", "wavenumber_cm⁻¹": 1535, "shift_cm⁻¹": -3.9}, {"change": "¹³C in place of ¹²C at C#3", "wavenumber_cm⁻¹": 1537, "shift_cm⁻¹": -1.8}], "by_method_cm⁻¹": {"r²SCAN": 1539, "HSE06": 1539, "PBEsol": 1455, "RPBE": 1484}, "methods'_range_as_%_of_their_mean": 5.6}, {"r²SCAN_wavenumber_cm⁻¹": 1154, "degeneracy": 1, "lies": "21% above the host's phonon bands", "motion": "It mainly stretches C#3–O#1.", "shares_of_its_kinetic_energy": {"C#3": 0.57, "O#1": 0.4}, "moves_for_a_longest_of_1": {"O#1": "-0.58 -0.33 -0.29", "H#2": "-0.02 -0.06 -0.15", "C#3": "0.75 0.43 0.51", "Si#6": "-0.04 0.05 -0.02", "Si#7": "0.03 -0.06 -0.02"}, "changes_of_bonds_with_those_moves": {"O#1–C#3": 1.72, "O#1–Si#4": -0.35}, "direction_of_O#1's_move": "67° from the c axis", "isotopes_in_r²SCAN": [{"change": "¹⁸O in place of ¹⁶O at O#1", "wavenumber_cm⁻¹": 1129, "shift_cm⁻¹": -25.3}, {"change": "¹³C in place of ¹²C at C#3", "wavenumber_cm⁻¹": 1129, "shift_cm⁻¹": -25.3}], "by_method_cm⁻¹": {"r²SCAN": 1154, "HSE06": 1203, "PBEsol": 1151, "RPBE": 1134}, "methods'_range_as_%_of_their_mean": 5.9}, {"r²SCAN_wavenumber_cm⁻¹": 1082, "degeneracy": 1, "lies": "13% above the host's phonon bands", "motion": "H#2 moves across its bond to C#3: a bend, or wag.", "shares_of_its_kinetic_energy": {"H#2": 0.75, "C#3": 0.2}, "moves_for_a_longest_of_1": {"H#2": "-0.50 0.87 0.00", "C#3": "0.08 -0.13 0.00"}, "direction_of_H#2's_move": "90° from the c axis", "isotopes_in_r²SCAN": [{"change": "D in place of H at H#2", "no_value": "It then mixes with other modes, or no longer counts as local."}, {"change": "¹³C in place of ¹²C at C#3", "wavenumber_cm⁻¹": 1075, "shift_cm⁻¹": -7.1}]}, {"r²SCAN_wavenumber_cm⁻¹": 966, "degeneracy": 1, "lies": "1% above the host's phonon bands, but so near them that the longest longitudinal optical waves, which the cell lacks, may reach it", "shares_of_its_kinetic_energy": {"C#3": 0.51, "H#2": 0.16, "Si#6": 0.1, "Si#7": 0.1}, "moves_for_a_longest_of_1": {"H#2": "-0.50 0.87 0.00", "C#3": "-0.26 0.45 0.00", "Si#6": "0.05 -0.12 0.07", "Si#7": "0.08 -0.11 -0.07"}, "isotopes_in_r²SCAN": [{"change": "D in place of H at H#2", "no_value": "It then mixes with other modes, or no longer counts as local."}, {"change": "¹³C in place of ¹²C at C#3", "no_value": "It then mixes with other modes, or no longer counts as local."}]}, {"r²SCAN_wavenumber_cm⁻¹": 721, "degeneracy": 1, "lies": "in the gap between the host's phonon bands, from 627 to 740 cm⁻¹", "shares_of_its_kinetic_energy": {"O#1": 0.47, "C#3": 0.09, "Si#4": 0.08, "Si#5": 0.05, "H#2": 0.05, "Si#6": 0.02, "Si#7": 0.02}, "moves_for_a_longest_of_1": {"O#1": "0.44 0.26 -0.60", "H#2": "0.48 0.28 0.83", "C#3": "0.00 0.00 0.40", "Si#4": "-0.18 -0.10 0.11", "Si#5": "-0.05 -0.03 0.18", "Si#6": "-0.06 0.09 -0.08", "Si#7": "0.04 -0.09 -0.08"}, "changes_of_bonds_with_those_moves": {"O#1–Si#4": 1.01, "O#1–Si#5": -0.91}, "direction_of_O#1's_move": "41° from the c axis", "isotopes_in_r²SCAN": [{"change": "D in place of H at H#2", "wavenumber_cm⁻¹": 702, "shift_cm⁻¹": -19.2, "ratio_of_H's_to_D's": 1.027}, {"change": "¹⁸O in place of ¹⁶O at O#1", "wavenumber_cm⁻¹": 702, "shift_cm⁻¹": -19.4}]}, {"r²SCAN_wavenumber_cm⁻¹": 658, "degeneracy": 1, "lies": "in the gap between the host's phonon bands, from 627 to 740 cm⁻¹", "shares_of_its_kinetic_energy": {"O#1": 0.22, "C#3": 0.15, "Si#6": 0.11, "Si#7": 0.11, "Si#5": 0.07, "Si#4": 0.03}, "moves_for_a_longest_of_1": {"O#1": "0.21 0.12 0.97", "H#2": "-0.12 -0.02 0.86", "C#3": "-0.06 -0.03 0.94", "Si#4": "0.16 0.11 -0.17", "Si#5": "-0.02 -0.03 -0.44", "Si#6": "-0.36 0.28 -0.27", "Si#7": "0.04 -0.47 -0.26"}, "changes_of_bonds_with_those_moves": {"O#1–C#3": -0.29, "O#1–Si#4": -0.66, "O#1–Si#5": 1.27}, "direction_of_O#1's_move": "14° from the c axis", "isotopes_in_r²SCAN": [{"change": "¹⁸O in place of ¹⁶O at O#1", "wavenumber_cm⁻¹": 649, "shift_cm⁻¹": -9.0}]}], "light_atoms_in_r²SCAN": [{"atom": "H#2", "neighbours_Å": {"C#3": 1.089}, "principal_axes": [{"axis": "-0.56 -0.32 0.76", "force_constant_eV/Å²": 32.0, "own_wavenumber_cm⁻¹": 2937, "quartiles_cm⁻¹": [3040, 3040, 3040]}, {"axis": "-0.66 -0.38 -0.65", "force_constant_eV/Å²": 8.18, "own_wavenumber_cm⁻¹": 1485, "quartiles_cm⁻¹": [1540, 1540, 1540]}, {"axis": "-0.50 0.87 0.00", "force_constant_eV/Å²": 3.98, "own_wavenumber_cm⁻¹": 1036, "quartiles_cm⁻¹": [970, 1080, 1080]}], "harmonic_zero_point_energy_saved_by_D_meV": 97}, {"atom": "O#1", "neighbours_Å": {"C#3": 1.417, "Si#4": 1.742, "Si#5": 1.747}, "principal_axes": [{"axis": "-0.86 -0.49 -0.17", "force_constant_eV/Å²": 45.5, "own_wavenumber_cm⁻¹": 880, "quartiles_cm⁻¹": [560, 720, 1150]}, {"axis": "-0.15 -0.09 0.99", "force_constant_eV/Å²": 26.8, "own_wavenumber_cm⁻¹": 675, "quartiles_cm⁻¹": [560, 690, 720]}, {"axis": "-0.50 0.87 0.00", "force_constant_eV/Å²": 5.85, "own_wavenumber_cm⁻¹": 315, "quartiles_cm⁻¹": [230, 250, 350]}]}], "bonds_by_method_Å": {"H#2–C#3": {"r²SCAN": 1.089, "HSE06": 1.091, "PBEsol": 1.109, "RPBE": 1.1}, "O#1–C#3": {"r²SCAN": 1.417, "HSE06": 1.406, "PBEsol": 1.412, "RPBE": 1.421}}, "host_crystal": {"primitive_cell_Å": ["3.0779 0.0000 0.0000", "-1.5390 2.6655 0.0000", "0.0000 0.0000 10.0772"], "supercell_matrices": {"96 sites": [[4, 2, 0], [-2, 2, 0], [1, 2, 1]]}}, "run_times": ["r²SCAN relaxation, force constants and local modes, in VASP, in the small cell (98 atoms): 2,970 s on 16 vCPUs (Intel Xeon).", "HSE06 relaxation and displacements, in VASP, in the small cell (98 atoms): 2,116 s on 32 vCPUs (Intel Xeon).", "PBEsol relaxation and displacements, in VASP, in the small cell (98 atoms): 280 s on 16 vCPUs (AMD EPYC).", "RPBE relaxation and displacements, in VASP, in the small cell (98 atoms): 399 s on 16 vCPUs (AMD EPYC).", "r²SCAN single point at another spin, in VASP, in the small cell (98 atoms): 152 s on 16 vCPUs (Intel Xeon)."]}